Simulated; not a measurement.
{"formula": "Ca6Cu3Ge5", "space_group": "Cm", "property": "orbital make-up of the electronic states", "method": {"name": "r²SCAN, with Löwdin's projections of the states", "program": "our DFT code", "known_error": "In our tests on 61 crystals, our DFT code and VASP agreed within 0.05 eV on a centre and 1 point on a share nine times in ten, but another choice of orbitals often changes a share by 10 to 60% of itself, and typically moves a centre by 0.1 eV, or by 0.3 for an early metal's d and 0.7 for a metal's p."}, "notes": ["Our DFT code projects the states on free atoms' orbitals, made orthogonal by Löwdin's method, and our own script averages over energy, so counts and shares are approximate.", "A shell's centre is the mean energy of the middle 80% of its filled states, over all its element's atoms, and its marks are the means around their 10% and 90% points. Its count includes its share of the bonds, so a formally empty shell has one too.", "Energies are from the Fermi level, and states are counted down to −12 eV, or −17 for Ge 4s and Ge 4p. A shell may have gaps between its marks, so its centre is a mean and needn't be a level. Weight in a distant band can pull a mark far out, and the centre too.", "Densities of states are of both spins, and are converged to about 5%, except beside narrow peaks and in dips. Those at the Fermi level are averaged over about 0.1 eV, so beside a steep edge they take in its tail.", "The rest of the states lies in shells that aren't named, such as most elements' outer s, or in no orbital, as between the atoms. Most metals' empty p shells aren't projected on, so their neighbours' counts and shares take in part of that weight.", "The empty d shell of Ca is projected on for the shares, and not for the counts.", "The d shell of Ca is wide enough to take in part of the neighbours' states, so its weight at the Fermi level can be too high."], "structure": {"cell": {"a": 10.602, "b": 4.425, "c": 14.091, "beta": 111.2}, "sites": [["Ca", "2a", 0, 0, 0], ["Ca", "2a", 0.0577, 0, 0.5338], ["Ca", "2a", 0.1355, 0, 0.3051], ["Ca", "2a", 0.1982, 0, 0.8413], ["Ca", "2a", 0.3478, 0, 0.1577], ["Ca", "2a", 0.8505, 0, 0.6868], ["Cu", "2a", 0.3465, 0, 0.522], ["Cu", "2a", 0.4705, 0, 0.3823], ["Cu", "2a", 0.8386, 0, 0.3228], ["Ge", "2a", 0.4887, 0, 0.8427], ["Ge", "2a", 0.5567, 0, 0.6847], ["Ge", "2a", 0.642, 0, 0.1554], ["Ge", "2a", 0.7084, 0, 0.9977], ["Ge", "2a", 0.7306, 0, 0.4585]], "relaxed_in": "r²SCAN", "starting_structure": "a guess, made by putting other elements into another crystal's structure, and relaxing or resizing it with learned potentials"}, "values": {"filled_shells": {"Cu 3d": {"electrons_per_atom": 9.8, "centre_eV": -2.87, "lower_mark_eV": -3.5, "upper_mark_eV": -2.1}, "Ge 4s": {"electrons_per_atom": 1.6, "centre_eV": -8.33, "lower_mark_eV": -10.4, "upper_mark_eV": -4.3}, "Ge 4p": {"electrons_per_atom": 3.7, "centre_eV": -2.21, "lower_mark_eV": -4.9, "upper_mark_eV": -0.6}}, "states_at_the_fermi_level_per_eV_per_atom": 0.34, "mean_states_per_eV_per_atom_in_ranges_from_the_fermi_level": {"−1.5 to 0 eV": 0.49, "−0.3 to 0 eV": 0.34, "0 to 0.3 eV": 0.27, "0 to 1.5 eV": 0.4}, "shares_at_the_fermi_level_percent": {"Ge 4p": 36, "Ca 3d": 36, "Cu 3d": 6, "Ge 4s": 1, "the rest": 21}, "states_at_the_fermi_level_per_eV_per_atom_of_its_element": {"Ca 3d": 0.29, "Cu 3d": 0.094, "Ge 4s": 0.009, "Ge 4p": 0.35}}, "ground_state": {"method": "r²SCAN", "program": "our DFT code", "energy_above_hull_meV_per_atom": 23, "magnetic_order": "none"}, "notes_on_the_results": {"notes": ["Within 1.5 eV of the Fermi level the density of states, per eV and atom and averaged over about 0.1 eV, is highest (0.65) at −0.80 eV. Within 1.5 eV of the Fermi level it is lowest (0.22) at +0.40 eV."]}, "run_times": {"this_property": ["Our DFT code, r²SCAN single point with density of states, 2 runs (14 atoms, 9×9×9 k-mesh, 16×16×16 k-mesh for the density of states): 7.1 to 7.2 min each on 16 vCPUs (AMD EPYC).", "Of these, the runs added for the analysis of the shells (methods run: r²SCAN) used 1.9 vCPU-hours.", "Of these, the runs added for the analysis of the Fermi level (methods run: r²SCAN) used 1.9 vCPU-hours.", "A calculation may also rest on runs that weren't added for it."]}}